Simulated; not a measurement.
{"series": "Adsorption of the compounds MH4 on amorphous InGaZnO₄ with 6.9 OH per nm²", "what_changes": "the central atom M", "about": "These values are gathered from the members' own records, and the series may have further members that aren't given here. A pair of members is compared in the methods that have both. The methods disagree on it if two put it in opposite orders, each by more than any stated margin, and it's otherwise too close to tell if one is within that margin. Signs are counted likewise. A percentage is null where the mean size is within the margin. Agreement between methods doesn't show that they're right.", "quantities": [{"quantity": "adsorption energy, in eV", "methods_and_checks": ["Plane-wave PAW DFT, with one adsorbate in a periodic slab's cell. A learned potential proposed the poses, r²SCAN+rVV10 relaxed the best, and the other functionals took its lowest structure, which they relaxed again on metals and left as it was elsewhere, so another form may be lower in them. Each value is for the lowest structure found in which the adsorbate stays whole, counted from the clean slab and the free adsorbate, and is negative for binding. A member that reacted in every start, or in effect in its lowest structure, is missing. Reactions weren't searched for and no barrier was calculated, so a member with no remark on a lower product may be only metastable too. Members can also differ in their cell, as each one's coverage shows, and unlike surfaces in their slab's thickness and in how fully they're ended."], "members": [{"member": "CH4", "note": "0.9 per nm²; no bond to the surface, reaching below the outermost atoms; counted from a metastable form of the clean slab; its class is unchecked against measurements", "r²SCAN+rVV10": -0.27, "rev-vdW-DF2": -0.23, "RPBE-D3": -0.34, "HSE06-D3": -0.28, "ωB97M-V": -0.28}, {"member": "SiH4", "note": "0.9 per nm²; no bond to the surface; counted from a metastable form of the clean slab; its class is unchecked against measurements", "r²SCAN+rVV10": -0.37, "rev-vdW-DF2": -0.31, "RPBE-D3": -0.33, "HSE06-D3": -0.42, "ωB97M-V": -0.4}, {"member": "GeH4", "note": "0.9 per nm²; no bond to the surface; counted from a metastable form of the clean slab; its class is unchecked against measurements", "r²SCAN+rVV10": -0.37, "rev-vdW-DF2": -0.3, "RPBE-D3": -0.35, "HSE06-D3": -0.43, "ωB97M-V": -0.39}], "agreement": {"margin": 0.05, "all methods": {"on_each_member's_sign": {"agree": 3, "disagree": 0}, "on_each_pair's_order": {"agree": 0, "disagree": 0, "too_close_to_tell": 3}}, "rev-vdW-DF2 against r²SCAN+rVV10": {"on_each_member's_sign": {"agree": 3, "disagree": 0}, "on_each_pair's_order": {"agree": 2, "disagree": 0, "too_close_to_tell": 1}, "mean_difference": 0.0567, "mean_absolute_difference_as_percent_of_the_mean_size": 16.8, "mean_absolute_difference_in_changes_between_members_as_percent_of_their_mean_size": 30.0}, "RPBE-D3 against r²SCAN+rVV10": {"on_each_member's_sign": {"agree": 3, "disagree": 0}, "on_each_pair's_order": {"agree": 0, "disagree": 0, "too_close_to_tell": 3}, "mean_difference": -0.00333, "mean_absolute_difference_as_percent_of_the_mean_size": 12.9, "mean_absolute_difference_in_changes_between_members_as_percent_of_their_mean_size": 110.0}, "HSE06-D3 against r²SCAN+rVV10": {"on_each_member's_sign": {"agree": 3, "disagree": 0}, "on_each_pair's_order": {"agree": 2, "disagree": 0, "too_close_to_tell": 1}, "mean_difference": -0.04, "mean_absolute_difference_as_percent_of_the_mean_size": 11.9, "mean_absolute_difference_in_changes_between_members_as_percent_of_their_mean_size": 50.0}, "ωB97M-V against r²SCAN+rVV10": {"on_each_member's_sign": {"agree": 3, "disagree": 0}, "on_each_pair's_order": {"agree": 2, "disagree": 0, "too_close_to_tell": 1}, "mean_difference": -0.02, "mean_absolute_difference_as_percent_of_the_mean_size": 5.9, "mean_absolute_difference_in_changes_between_members_as_percent_of_their_mean_size": 20.0}}}]}